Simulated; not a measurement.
{"title": "Si dissolved in NbO-type WN", "series": ["Guests in NbO-type WN, between the sites", "Guests in NbO-type WN, on the N site", "Guests in NbO-type WN, on the W site", "Si in conducting nitrides, between the sites", "Si in conducting nitrides, on a metal's site", "Si in conducting nitrides, on a non-metal's site"], "method": "Plane-wave PAW DFT in our DFT code, in a neutral periodic cell of the ideal crystal, of fixed size, at 0 K, with no zero-point energy or spin–orbit coupling. The learned potentials PET-MAD-S 1.6 and PET-OMat-S 1.0 proposed starting structures, and give none of the values. r²SCAN relaxed them with quicker settings: a 2×2×2 k-mesh, a smearing of 0.2 eV, coarser grids, larger cores for a host's late metals, and plane waves that fade out around 390 eV. r²SCAN's energies are single points at those structures, on a 6×6×6 mesh (interpolated from a coarser one) with that cutoff at 510 eV and a search for lower electronic and magnetic states, and are extrapolated from a smearing of 0.1 eV to none. PBEsol, RPBE and optB86b-vdW gave single points on the coarse mesh, with spin only where r²SCAN has moments and with those structures stretched to each one's own lattice, and take r²SCAN's correction for the mesh.", "definitions": "A solution energy is that of putting one guest atom in the crystal, and is positive where that costs energy. The guest comes from diamond-cubic Si. A removed host atom goes to a reservoir at either of two limits. Each is where the host meets that pure element (body-centred cubic W; N₂ gas) or, if that comes first, where the other element's vacancies cost nothing. Each method has its own limits, which are named as in r²SCAN. These are outer bounds, which ignore antisites, the host's other compounds and any that the guest would form. A relaxation volume is by how much the defect would swell a free crystal, from the cell's pressure. The strain energy is roughly what that swelling would take off the solution energy, and hasn't been taken off. A route's highest saddle includes the making of any vacancy, and so is its activation energy in equilibrium, along its easiest direction. Routes and sites that aren't listed aren't compared, and may be lower.", "known_errors": "These solution energies haven't been checked against measurements. Interstitials' barriers in compounds haven't been checked against measurements. In tests, a final mesh 1.6 times as dense moved 9 solution energies by 0.03 eV on average (0.9% of their size, and 0.06 eV at most). Cells of twice the size moved 15 solution energies by 0.05 eV on average (1.4% of their size, and 0.19 eV at most). VASP in our DFT code's place moved 9 solution energies by 0.01 eV on average (0.3% of their size, and 0.03 eV at most).", "doubts": ["Some of these results are doubtful; see the notes after them."], "host": {"name": "NbO-type WN", "structure": "NbO type, which is rock salt with ordered vacancies on a quarter of both sites", "space_group": "Pm-3m (221)", "r²SCAN lattice constants, Å": [4.101, 4.101, 4.101], "r²SCAN bulk modulus, GPa": 371, "supercell": "96 sites, at least 11.6 Å from their images", "formation energy, eV per atom": {"r²SCAN": -0.48, "PBEsol": -0.55, "RPBE": -0.24, "optB86b-vdW": -0.54}, "r²SCAN mean Bader charges, e": {"W": 1.51, "N": -1.51}, "r²SCAN chemical potentials, in eV from the pure elements'": {"W-rich": {"W": 0.0, "N": -0.96}, "N-rich": {"W": -0.96, "N": 0.0}}}, "sites": {"on the W site": {"solution energy, eV": {"against pure W": {"r²SCAN": 2.49, "PBEsol": 2.15, "RPBE": 2.4, "optB86b-vdW": 2.34}, "W-rich": {"r²SCAN": 2.49, "PBEsol": 2.15, "RPBE": 2.4, "optB86b-vdW": 2.34}, "N-rich": {"r²SCAN": 1.54, "PBEsol": 1.05, "RPBE": 1.93, "optB86b-vdW": 1.25}}, "agreement": "r²SCAN, PBEsol, RPBE and optB86b-vdW put its value against pure W from 2.15 to 2.49 eV, a spread of 14% of r²SCAN's value.", "in r²SCAN": {"guest's nearest atoms' distances, Å": {"N": [1.94, 1.94, 1.94, 1.94]}, "guest's Bader charge, e": 2.33, "guest's Bader volume, Å³": 6.2, "guest's moment, μB": 0.0, "relaxation volume, Å³": -5.2, "those distances in the perfect crystal, Å": {"N": [2.05, 2.05, 2.05, 2.05]}, "guest's distance from the site, Å": 0.0, "largest move of a host atom, Å": 0.11, "strain energy of the fixed cell, eV": 0.03, "atoms around the guest (x y z from it, Å)": "N 0.00 0.00 1.94; N 0.00 0.00 -1.94; N 1.94 0.00 0.00; N -1.94 0.00 0.00; W 2.05 -2.03 0.00; W -2.05 -2.03 0.00; W -2.05 2.03 0.00; W 2.05 2.04 0.00; W 0.00 -2.04 -2.05; W 0.00 -2.04 2.05; W 0.00 2.05 -2.05; W 0.00 2.05 2.05"}}, "on the N site": {"solution energy, eV": {"against pure N": {"r²SCAN": 2.63, "PBEsol": 2.57, "RPBE": 2.26, "optB86b-vdW": 2.8}, "W-rich": {"r²SCAN": 1.68, "PBEsol": 1.47, "RPBE": 1.79, "optB86b-vdW": 1.72}, "N-rich": {"r²SCAN": 2.63, "PBEsol": 2.57, "RPBE": 2.26, "optB86b-vdW": 2.8}}, "agreement": "r²SCAN, PBEsol, RPBE and optB86b-vdW put its value against pure N from 2.26 to 2.80 eV, a spread of 21% of r²SCAN's value.", "in r²SCAN": {"guest's nearest atoms' distances, Å": {"N": [1.86, 1.86, 1.86, 1.86, 1.89]}, "guest's Bader charge, e": 2.7, "guest's Bader volume, Å³": 5.0, "guest's moment, μB": 0.0, "relaxation volume, Å³": 6.9, "those distances in the perfect crystal, Å": {"W": [2.05, 2.05, 2.05, 2.05]}, "guest's distance from the site, Å": 2.02, "largest move of a host atom, Å": 0.19, "strain energy of the fixed cell, eV": 0.05, "atoms around the guest (x y z from it, Å)": "N 0.00 -1.86 -0.01; N 0.00 1.86 -0.01; N 1.86 0.00 -0.01; N -1.86 0.00 -0.01; N 0.00 0.00 -1.89; W 0.00 2.15 2.08; W -2.15 0.00 2.08; W 0.00 -2.15 2.08; W 2.15 0.00 2.08; W -2.13 2.13 -0.01; W -2.13 -2.13 -0.01; W 2.13 -2.13 -0.01; W 2.13 2.13 -0.01; W -2.12 0.00 -2.16; W 0.00 2.12 -2.16; W 0.00 -2.12 -2.16; W 2.12 0.00 -2.16"}}, "added, as an interstitial": {"solution energy, eV": {"r²SCAN": -0.62, "PBEsol": -0.7, "RPBE": -0.22, "optB86b-vdW": -0.5}, "agreement": "r²SCAN, PBEsol, RPBE and optB86b-vdW put it from -0.70 to -0.22 eV, a spread of 77% of r²SCAN's value.", "in r²SCAN": {"form": "The guest lies off the sites, 2.05 Å from the nearest.", "guest's nearest atoms' distances, Å": {"N": [1.87, 1.87, 1.87, 1.87, 1.87, 1.87]}, "guest's Bader charge, e": 3.21, "guest's Bader volume, Å³": 2.7, "guest's moment, μB": 0.0, "relaxation volume, Å³": 8.0, "atoms around the guest (x y z from it, Å)": "N 1.87 0.00 0.00; N 0.00 1.87 0.00; N 0.00 -1.87 0.00; N -1.87 0.00 0.00; N 0.00 0.00 -1.87; N 0.00 0.00 1.87; W 2.12 0.00 -2.13; W 0.00 2.12 2.13; W 0.00 -2.12 2.13; W -2.12 0.00 -2.13; W -2.13 0.00 2.12; W 0.00 -2.13 -2.12; W 0.00 2.13 -2.12; W 2.13 0.00 2.12; W 2.13 2.13 0.00; W -2.13 2.13 0.00; W 2.13 -2.13 0.00; W -2.13 -2.13 0.00", "strain energy of the fixed cell, eV": 0.07}}}, "compared": {"W-rich": {"lowest of these sites": {"r²SCAN": "interstitial", "PBEsol": "interstitial", "RPBE": "interstitial", "optB86b-vdW": "interstitial"}, "each route's highest saddle over the guest on its lowest site, eV": {"as an interstitial": {"r²SCAN": 7.11, "PBEsol": 6.93, "RPBE": 6.47, "optB86b-vdW": 6.66}}}, "N-rich": {"lowest of these sites": {"r²SCAN": "interstitial", "PBEsol": "interstitial", "RPBE": "interstitial", "optB86b-vdW": "interstitial"}, "each route's highest saddle over the guest on its lowest site, eV": {"as an interstitial": {"r²SCAN": 7.11, "PBEsol": 6.93, "RPBE": 6.47, "optB86b-vdW": 6.66}}}}, "notes_on_the_results": {"doubts": ["The route as an interstitial has doubts, which its own record lists."]}, "run_times": ["r²SCAN relaxation of the perfect supercell, in our DFT code (96 atoms): 46 s on 16 vCPUs (AMD EPYC).", "r²SCAN single points at the full cutoff, on the fine mesh with a search for lower electronic states, and on the coarse mesh, in our DFT code, 6 runs (96 to 97 atoms): 579 to 2,205 s each on 16 vCPUs (AMD EPYC, Intel Xeon).", "single points in PBEsol, RPBE, optB86b-vdW, in our DFT code, 4 runs (96 to 97 atoms): 85 to 1,228 s each on 8 vCPUs (AMD EPYC, Intel Xeon).", "relaxations of a reference crystal or molecule in each functional, in our DFT code, 8 runs (1 to 8 atoms): 6 to 16 s each on 8 vCPUs (AMD EPYC).", "a search for single sites' forms with the learned potential PET-OMat-S 1.0, which only proposes structures, 2 runs (96 atoms): 95 to 211 s each on 4 vCPUs (AMD EPYC).", "r²SCAN relaxations of one site, in our DFT code, 2 runs (96 atoms): 55 to 182 s each on 8 vCPUs (AMD EPYC).", "a search for forms and paths with the learned potential PET-OMat-S 1.0, which only proposes structures, 2 runs (97 atoms): 1,542 to 1,639 s each on 8 vCPUs (AMD EPYC).", "a stretch of the search for the lowest path, which is many r²SCAN relaxations and elastic bands, in our DFT code, 7 runs (97 atoms): 4 to 2,999 s each on 16 vCPUs (AMD EPYC, Intel Xeon).", "a search for forms and paths with the learned potential PET-MAD-S 1.6, which only proposes structures (97 atoms): 5,973 s on 8 vCPUs (AMD EPYC).", "single points in HSE06, in our DFT code (97 atoms): 32 s on one H200."]}